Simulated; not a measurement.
{"title": "S dissolved in C49 TiSi₂, between its sites and at its vacancies", "series": ["Light impurities in C49 TiSi₂, at Si vacancies", "Light impurities in C49 TiSi₂, at Ti vacancies", "Light impurities in C49 TiSi₂, between the sites", "S in silicides, at vacancies", "S in silicides, between the sites"], "method": "Plane-wave PAW DFT in VASP 6.6.1, in a neutral periodic cell of the ideal crystal, of fixed size, with no spin–orbit coupling. The supercells have no spin, though PBEsol tested the guest's main structures for a moment. The learned potentials PET-OMat-S 1.0 and PET-MAD-S 1.6 proposed structures and shaped the optimiser's steps, and give none of the values. r²SCAN relaxed them with quicker settings: a coarse 2×2×2 k-mesh, a smearing of 0.2 eV, a cutoff of 400 eV, and softer PAW datasets, some with fewer semicore shells. Those also gave the guest's force constants, by central differences with the host held still. Its final energies are single points at 500 eV, with the recommended or harder datasets, on a 5×5×5 mesh in the coarse mesh's density (Harris's energy), extrapolated from a smearing of 0.1 eV to none. For those each structure was given any symmetry that it had within 0.1 Å, and stretched to those datasets' lattice, which was relaxed at 800 eV. r²SCAN+rVV10, PBEsol and RPBE gave single points at those structures on the coarse mesh, stretched to each one's own lattice (for r²SCAN+rVV10 only to first order, by the pressure), and take r²SCAN's correction for the mesh and its force constants. Each relaxed its own gases and elements.", "search": "Each potential relaxed the guest from starts all over the crystal and within 2.8 Å of each vacancy, and shook the lowest forms. Forms with a neighbour of another element in the vacancy, and the guest at that neighbour's site, were also sought. r²SCAN screened the unlike low ones by single points, and relaxed the likeliest. A lower form can be missed, and the guest meets no other defect or guest. Twenty random cases were searched again, harder and from another seed but with the same potentials. They gave no lower interstitial, and one trap that was 0.04 eV lower. ", "definitions": "A solution energy is that of putting one guest atom in the crystal, in the lowest form found, and is positive where that costs energy. It's static unless it has the zero-point energies, of the guest and the gas alone. At a vacancy the guest may take the empty site or lie beside it, and the removed atom joins its own pure element (diamond-cubic Si; hexagonal close-packed Ti), so those energies are lower in a crystal that is poor in that element, and the sites are not for one equilibrium. A binding energy is that gained when an interstitial guest meets a vacancy that is already there. A solubility is the guests per host atom in equilibrium with 1 bar of each named gas, for an ideal gas and guests that don't meet. Above about −2 it only says how far the guest's activity must fall for the solution to be dilute, and any compound that the guest forms with the host would cap it. Values at a temperature count the guest's own harmonic vibrations and its equivalent places, but not the host's vibrations, expansion, melting or changes of phase, which can be worth a decade or two. A relaxation volume is the defect's swelling of the crystal at a fixed shape: the rise in the cell's pressure times its volume, over the bulk modulus for an even scaling of the perfect crystal. A free crystal's can differ much where the crystal is anisotropic or its atoms shift under pressure, and a small one even in sign. The strain energy is roughly what the even swelling would release, and hasn't been taken off.", "known_errors": "We found no sound measurement for this sort of guest and host, so these values are unchecked. In tests, a still finer mesh moved solution and binding energies by up to 0.07 eV (6%) in eight cases, harder datasets at 600 eV by up to 0.04 eV (1%) in six, and a self-consistent density moved five solution energies by up to 0.03 eV (1%). Seventeen metals' vacancies were within 3% of a second program's. The fine mesh's own correction can be 0.6 eV (20 to 60%), so the other methods, which borrow it, aren't wholly independent. The cell's size wasn't tested. Relaxation volumes come from the coarse mesh, and were up to 12% off for five interstitials, and probably about 20% for copper's vacancy, though one doubtful test gave 50%.", "host": {"name": "C49 TiSi₂", "structure": "ZrSi₂ type (C49)", "space_group": "Cmcm (63)", "r²SCAN lattice constants, Å": [3.53, 13.537, 3.567], "r²SCAN bulk modulus, under a uniform stretch with no relaxation, GPa": 145, "supercell": "120 sites, about 13 Å or more from their images", "formation energy, eV per atom": {"r²SCAN": -0.54, "r²SCAN+rVV10": -0.57, "PBEsol": -0.67, "RPBE": -0.52}, "r²SCAN mean Bader charges, e": {"Ti": 1.23, "Si": -0.61}}, "forms": {"as an interstitial": {"solution energy, eV": {"from S₂ gas": {"static": {"r²SCAN": 4.29, "r²SCAN+rVV10": 4.16, "PBEsol": 3.77, "RPBE": 4.17}, "with zero-point energies": {"r²SCAN": 4.35, "r²SCAN+rVV10": 4.22, "PBEsol": 3.82, "RPBE": 4.23}}, "from H₂S, leaving H₂": {"static": {"r²SCAN": 5.11, "r²SCAN+rVV10": 4.98, "PBEsol": 4.73, "RPBE": 4.95}, "with zero-point energies": {"r²SCAN": 5.05, "r²SCAN+rVV10": 4.92, "PBEsol": 4.67, "RPBE": 4.89}}}, "agreement": "r²SCAN, r²SCAN+rVV10, PBEsol and RPBE put the static solution energy from S₂ gas from 3.77 to 4.29 eV, a spread of 12% of r²SCAN's value.", "log₁₀ of the solubility in this form": {"under S₂": {"100 °C": {"r²SCAN": -63.6, "r²SCAN+rVV10": -61.9, "PBEsol": -56.6, "RPBE": -62.1}, "400 °C": {"r²SCAN": -37.5, "r²SCAN+rVV10": -36.5, "PBEsol": -33.6, "RPBE": -36.6}, "800 °C": {"r²SCAN": -25.3, "r²SCAN+rVV10": -24.7, "PBEsol": -22.9, "RPBE": -24.8}}, "under H₂S and H₂": {"100 °C": {"r²SCAN": -71.5, "r²SCAN+rVV10": -69.8, "PBEsol": -66.6, "RPBE": -69.4}, "400 °C": {"r²SCAN": -40.8, "r²SCAN+rVV10": -39.8, "PBEsol": -38.1, "RPBE": -39.6}, "800 °C": {"r²SCAN": -26.5, "r²SCAN+rVV10": -25.9, "PBEsol": -24.8, "RPBE": -25.7}}}, "r²SCAN's lowest form": {"form": "The guest lies 1.37 Å from the nearest site, which is one of Si.", "guest's nearest atoms' distances, Å": {"Si": [2.02, 2.26, 2.26], "Ti": [2.2, 2.26]}, "guest's Bader charge, e": -1.82, "guest's Bader volume, Å³": 16.9, "quanta of the guest's vibrations, meV": [31, 52, 66], "relaxation volume, Å³": 25.1, "strain energy of the fixed cell, eV": 0.17, "atoms around the guest (x y z from it, Å)": "Si 0.00 1.97 0.47; Ti 0.00 -0.79 -2.06; Si -1.80 -1.36 0.10; Si 1.80 -1.36 0.10; Ti 0.00 -0.68 2.15; Si -1.80 1.41 -1.74; Si 1.80 1.41 -1.74; Si -1.83 1.42 2.00; Si 1.83 1.42 2.00; Ti 0.00 -3.44 0.10"}, "other low forms": [{"static energy over that form, eV": {"r²SCAN": 0.0, "r²SCAN+rVV10": 0.0, "PBEsol": -0.04, "RPBE": -0.02}, "in r²SCAN": {"form": "The guest lies 1.36 Å from the nearest site, which is one of Si.", "guest's nearest atoms' distances, Å": {"Si": [2.03, 2.26, 2.26], "Ti": [2.23, 2.23]}, "guest's Bader charge, e": -1.81, "guest's Bader volume, Å³": 16.8, "quanta of the guest's vibrations, meV": [31, 59, 59], "relaxation volume, Å³": 24.7, "strain energy of the fixed cell, eV": 0.16, "atoms around the guest (x y z from it, Å)": "Si 0.00 2.03 0.00; Ti 0.00 -0.76 -2.10; Ti 0.00 -0.76 2.10; Si -1.80 -1.37 0.00; Si 1.80 -1.37 0.00; Si -1.81 1.42 -1.86; Si -1.81 1.42 1.86; Si 1.81 1.42 -1.86; Si 1.81 1.42 1.86; Ti 0.00 -3.45 0.00"}}, {"static energy over that form, eV": {"r²SCAN": 0.04, "r²SCAN+rVV10": 0.04, "PBEsol": -0.06, "RPBE": -0.01}, "in r²SCAN": {"form": "The guest lies 1.13 Å from the nearest site, which is one of Si. Site with no atom of its own within 0.7 Å: Si (1.1 Å from the guest). An atom of Si (2.1 Å from the guest) lies off the sites, or shares one.", "guest's nearest atoms' distances, Å": {"Si": [2.08, 2.46], "Ti": [2.26, 2.26, 2.34]}, "guest's Bader charge, e": -1.52, "guest's Bader volume, Å³": 16.1, "quanta of the guest's vibrations, meV": [39, 54, 56], "relaxation volume, Å³": 26.6, "strain energy of the fixed cell, eV": 0.19, "atoms around the guest (x y z from it, Å)": "Si 2.07 0.16 0.00; Ti -0.75 0.67 -2.02; Ti -0.75 0.67 2.02; Ti -0.57 -2.27 0.00; Si -2.46 0.01 0.00; Si -0.65 2.63 0.00; Si 1.22 -1.59 -1.83; Si 1.22 -1.59 1.83; Si 1.13 2.55 -1.84; Si 1.13 2.55 1.84; Si -2.40 -1.58 -1.79; Si -2.40 -1.58 1.79"}}]}, "at the Si vacancy": {"site": "Si has 2 kinds of site, and its lowest vacancy found is on the Wyckoff site 4c alone, and on another site 4c with the guest, so the binding energy includes that move.", "lone vacancy's formation energy, eV": {"r²SCAN": 0.69, "r²SCAN+rVV10": 0.8, "PBEsol": 1.13, "RPBE": 0.7}, "solution energy, with the making of the vacancy, eV": {"from S₂ gas": {"static": {"r²SCAN": 0.28, "r²SCAN+rVV10": 0.13, "PBEsol": 0.07, "RPBE": 0.58}, "with zero-point energies": {"r²SCAN": 0.3, "r²SCAN+rVV10": 0.15, "PBEsol": 0.1, "RPBE": 0.6}}, "from H₂S, leaving H₂": {"static": {"r²SCAN": 1.1, "r²SCAN+rVV10": 0.95, "PBEsol": 1.04, "RPBE": 1.35}, "with zero-point energies": {"r²SCAN": 1.01, "r²SCAN+rVV10": 0.85, "PBEsol": 0.95, "RPBE": 1.26}}}, "binding energy, eV": {"static": {"r²SCAN": 4.71, "r²SCAN+rVV10": 4.83, "PBEsol": 4.82, "RPBE": 4.3}, "with zero-point energies": {"r²SCAN": 4.74, "r²SCAN+rVV10": 4.86, "PBEsol": 4.85, "RPBE": 4.33}}, "agreement": "r²SCAN, r²SCAN+rVV10, PBEsol and RPBE put the static binding energy from 4.30 to 4.83 eV, a spread of 11% of r²SCAN's value.", "log₁₀ of the vacancies per host atom that would trap half of the guests": {"100 °C": {"r²SCAN": -64.2, "r²SCAN+rVV10": -65.9, "PBEsol": -65.9, "RPBE": -58.7}, "400 °C": {"r²SCAN": -35.8, "r²SCAN+rVV10": -36.7, "PBEsol": -36.7, "RPBE": -32.7}, "800 °C": {"r²SCAN": -22.6, "r²SCAN+rVV10": -23.2, "PBEsol": -23.2, "RPBE": -20.7}}, "in r²SCAN": {"form": "The guest is on a site of Si, 0.01 Å from its centre.", "guest's nearest atoms' distances, Å": {"Si": [2.59, 2.59, 2.59, 2.59, 3.19, 3.19, 3.2, 3.2], "Ti": [2.6, 2.6, 2.62, 2.62]}, "guest's Bader charge, e": -1.09, "guest's Bader volume, Å³": 17.6, "quanta of the guest's vibrations, meV": [28, 29, 31], "relaxation volume, Å³": 2.6, "strain energy of the fixed cell, eV": 0.0, "atoms around the guest (x y z from it, Å)": "Si 1.82 -0.01 1.85; Si 1.82 -0.01 -1.85; Si -1.82 -0.01 1.85; Si -1.82 -0.01 -1.85; Ti -1.73 1.94 0.00; Ti 1.73 1.94 0.00; Ti 0.00 -1.95 1.75; Ti 0.00 -1.95 -1.75; Si 0.00 2.63 -1.80; Si 0.00 2.63 1.80; Si -1.79 -2.65 0.00; Si 1.79 -2.65 0.00"}}, "at the Ti vacancy": {"lone vacancy's formation energy, eV": {"r²SCAN": 2.93, "r²SCAN+rVV10": 2.99, "PBEsol": 2.92, "RPBE": 2.6}, "solution energy, with the making of the vacancy, eV": {"from S₂ gas": {"static": {"r²SCAN": 4.15, "r²SCAN+rVV10": 4.03, "PBEsol": 3.58, "RPBE": 3.91}, "with zero-point energies": {"r²SCAN": 4.18, "r²SCAN+rVV10": 4.05, "PBEsol": 3.6, "RPBE": 3.94}}, "from H₂S, leaving H₂": {"static": {"r²SCAN": 4.97, "r²SCAN+rVV10": 4.84, "PBEsol": 4.54, "RPBE": 4.68}, "with zero-point energies": {"r²SCAN": 4.88, "r²SCAN+rVV10": 4.75, "PBEsol": 4.46, "RPBE": 4.6}}}, "binding energy, eV": {"static": {"r²SCAN": 3.07, "r²SCAN+rVV10": 3.13, "PBEsol": 3.11, "RPBE": 2.86}, "with zero-point energies": {"r²SCAN": 3.09, "r²SCAN+rVV10": 3.15, "PBEsol": 3.14, "RPBE": 2.89}}, "agreement": "r²SCAN, r²SCAN+rVV10, PBEsol and RPBE put the static binding energy from 2.86 to 3.13 eV, a spread of 9% of r²SCAN's value.", "log₁₀ of the vacancies per host atom that would trap half of the guests": {"100 °C": {"r²SCAN": -42.0, "r²SCAN+rVV10": -42.8, "PBEsol": -42.7, "RPBE": -39.2}, "400 °C": {"r²SCAN": -23.4, "r²SCAN+rVV10": -23.9, "PBEsol": -23.8, "RPBE": -21.9}, "800 °C": {"r²SCAN": -14.8, "r²SCAN+rVV10": -15.1, "PBEsol": -15.1, "RPBE": -13.8}}, "in r²SCAN": {"form": "The guest lies 0.87 Å from the nearest site, which is one of Ti. Site with no atom of its own within 0.7 Å: Ti (0.9 Å from the guest).", "guest's nearest atoms' distances, Å": {"Si": [2.27, 2.27, 2.28, 2.28, 2.88, 2.88, 2.88, 2.88]}, "guest's Bader charge, e": -1.6, "guest's Bader volume, Å³": 18.5, "quanta of the guest's vibrations, meV": [27, 27, 43], "relaxation volume, Å³": 10.0, "strain energy of the fixed cell, eV": 0.03, "atoms around the guest (x y z from it, Å)": "Si 1.91 -1.23 0.00; Si -1.91 -1.23 0.00; Si 0.00 -1.18 1.95; Si 0.00 -1.18 -1.95; Si -1.72 1.46 -1.78; Si -1.72 1.46 1.78; Si 1.72 1.46 -1.78; Si 1.72 1.46 1.78; Si -1.74 3.00 0.00; Si 1.74 3.00 0.00"}}}, "run_times": ["a perfect crystal, relaxed in r²SCAN in VASP, 4 runs (2 to 6 atoms): 74 to 1,802 s each on 32 vCPUs (AMD EPYC, Intel Xeon).", "a perfect crystal, relaxed in PBEsol in VASP, 3 runs (2 to 6 atoms): 35 to 1,110 s each on 32 vCPUs (AMD EPYC).", "a perfect crystal, relaxed in RPBE in VASP, 3 runs (2 to 6 atoms): 33 to 1,062 s each on 32 vCPUs (AMD EPYC, Intel Xeon).", "a perfect crystal, relaxed in r²SCAN+rVV10 in VASP, 3 runs (2 to 6 atoms): 77 to 1,292 s each on 32 vCPUs (AMD EPYC, Intel Xeon).", "a reference gas, relaxed in r²SCAN in VASP, with its vibrations, 3 runs (2 to 3 atoms): 197 to 384 s each on 16 vCPUs (AMD EPYC).", "a reference gas, relaxed in PBEsol in VASP, with its vibrations, 3 runs (2 to 3 atoms): 159 to 232 s each on 16 vCPUs (AMD EPYC).", "a reference gas, relaxed in RPBE in VASP, with its vibrations, 3 runs (2 to 3 atoms): 90 to 222 s each on 16 vCPUs (AMD EPYC, Intel Xeon).", "a reference gas, relaxed in r²SCAN+rVV10 in VASP, with its vibrations, 3 runs (2 to 3 atoms): 550 to 1,131 s each on 16 vCPUs (AMD EPYC, Intel Xeon).", "single points in r²SCAN and r²SCAN+rVV10 in VASP, with Bader charges by critic2, and r²SCAN's levels on the fine mesh, 14 runs (119 to 121 atoms): 3,476 to 12,904 s each on 32 vCPUs (AMD EPYC, Intel Xeon).", "a PBEsol single point in VASP, on the coarse mesh, 14 runs (119 to 121 atoms): 584 to 1,378 s each on 16 vCPUs (AMD EPYC, Intel Xeon).", "a RPBE single point in VASP, on the coarse mesh, 14 runs (119 to 121 atoms): 620 to 1,184 s each on 16 vCPUs (AMD EPYC, Intel Xeon).", "a search for forms and paths with the learned potential PET-OMat-S 1.0, which only proposes structures (121 atoms): 1,074 s on 8 vCPUs (AMD EPYC).", "a search for forms and paths with the learned potential PET-MAD-S 1.6, which only proposes structures (121 atoms): 1,687 s on 8 vCPUs (AMD EPYC).", "the choice of the next runs, with any further paths from the learned potential PET-OMat-S 1.0, 10 runs: 3 to 172 s each on 4 vCPUs (AMD EPYC, Intel Xeon).", "a r²SCAN single point in VASP, to screen a proposed structure, 95 runs (119 to 121 atoms): 487 to 1,760 s each on 16 vCPUs (AMD EPYC, Intel Xeon).", "a r²SCAN relaxation in VASP, with the guest's force constants, 11 runs (120 to 121 atoms): 1,431 to 4,515 s each on 32 vCPUs (AMD EPYC, Intel Xeon).", "a r²SCAN search for a saddle in VASP, with the guest's force constants and a descent to its ends, 11 runs (121 atoms): 2,305 to 15,094 s each on 32 vCPUs (AMD EPYC, Intel Xeon).", "a r²SCAN search for a saddle in VASP, from an elastic band, with the guest's force constants and a descent to its ends (121 atoms): 17,065 s on 32 vCPUs (Intel Xeon).", "PBEsol single points in VASP, with and without spin, 4 runs (120 to 121 atoms): 1,646 to 3,078 s each on 16 vCPUs (AMD EPYC).", "a search for single sites' forms with the learned potential PET-MAD-S 1.6, which only proposes structures, 2 runs (119 atoms): 525 to 551 s each on 4 vCPUs (AMD EPYC).", "a search for single sites' forms with the learned potential PET-OMat-S 1.0, which only proposes structures, 2 runs (119 atoms): 313 to 382 s each on 4 vCPUs (AMD EPYC).", "a r²SCAN relaxation in VASP, 2 runs (119 atoms): 767 to 2,334 s each on 32 vCPUs (AMD EPYC, Intel Xeon).", "a search for the guest's forms at a vacancy with the learned potential PET-OMat-S 1.0, which only proposes structures, 4 runs (120 atoms): 94 to 336 s each on 8 vCPUs (AMD EPYC, Intel Xeon).", "a search for the guest's forms at a vacancy with the learned potential PET-MAD-S 1.6, which only proposes structures, 2 runs (120 atoms): 283 to 386 s each on 8 vCPUs (AMD EPYC)."]}